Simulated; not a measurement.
{"material": "Cmc2₁ Si₂N₂O(110) on Pmc2₁ ScAlN₂(010) [wurtzite (10-10)]", "family": "junctions of semiconductors and insulators", "design": {"substrate": "ScAlN2", "film": "Si2N2O", "fit": 1}, "method": "One abrupt interface between two stoichiometric slabs in vacuum, at 0 K, with the film strained to the substrate. Indices are on the axes of each space group's standard setting. Each crystal was relaxed beforehand in r²SCAN+rVV10 in VASP. The learned potential PET-MAD ranked its faces and endings, and with D3 chose the arrangement, and but for magnetic metals and some other magnets set the film's thinning and inner displacements and each slab's far face, which DFT holds as they are. r²SCAN+rVV10 in our DFT code (PAW, 480 eV, dipole correction) relaxed up to 6 Å on each side of the interface, and the same atoms of each slab alone, for up to three pairs of endings. The values are those of the pair with the highest work of separation less the cost of its two cuts, which is the potential's less what the bare slabs gain in DFT. Band edges are those of the unstrained bulk crystals in HSE06, plus any spin–orbit shift from r²SCAN in VASP, lined up by the atoms' potentials in each slab's middle, and followed to the interface along any field there.", "check_against_measurements": {"summary": "The valence offsets were compared with published measurements on 103 pairs, whatever face was measured, and the conduction offsets on 40, many of them derived from measured gaps. They were 0.91 and 0.93 eV off (root mean square). Half of the valence offsets were within 0.38 eV, but 19 missed by over 1 eV, and the worst by 3.9 eV. Sorted afterwards, those with a face that is said to be made neutral by a partly filled plane, or with a warning of a field, did no better than predicting no change, and those with a gap of over 6 eV were about 1.2 eV off. The work and the dipole are unchecked. About a fifth of the library was added after this comparison: most of its magnets, ordered alloys and semimetals, every crystal of over 24 atoms, and those with Pr, Nd or a noble gas.", "properties": {"valence offset": {"bar": "missed, with a mean error in a change of 0.92 eV, against a bar of 0.35 and 1.76 for predicting no change", "least_change_taken_as_resolved": "0.95 eV"}, "conduction offset": {"bar": "missed, with a mean error in a change of 0.70 eV, against a bar of 0.35 and 1.42 for predicting no change", "least_change_taken_as_resolved": "0.95 eV"}}}, "warnings": ["Under this face, ScAlN₂'s ordered cell has planes with unlike shares of Sc and Al, where a random alloy's are alike. So its bare levels and the values belong to this ordering and ending, and needn't be the alloy's.", "ScAlN₂ is a small ordered cell, which stands for a crystal whose mixed atoms are usually disordered. Its gap and band edges may differ from a random one's by a few tenths of an eV.", "Nothing tests how far the two crystals would react in time, or whether this interface could be grown. Other faces, endings or oxygen contents can give very different values."], "substrate": {"formula": "ScAlN2", "space_group": "Pmc2_1", "lattice_lengths_A": [3.322, 5.916, 4.934], "face": "(010)", "cells_in_the_ending": 1, "outer_planes_before_relaxing": "ScN, AlN at 1.0 Å, AlN at 2.8 Å", "on_the_relaxed_bare_face": "each element's outermost atom lies at a depth of 0.0 Å for Sc, 0.0 Å for N and 0.9 Å for Al", "hse06_gap_eV": 4.21, "r2scan_rvv10_gap_without_spin_orbit_coupling_eV": 3.37, "spin_orbit_coupling_included": false, "bare_ionisation_energy_eV": 4.51, "bare_electron_affinity_eV": 0.3}, "film": {"formula": "Si2N2O", "space_group": "Cmc2_1", "lattice_lengths_A": [8.874, 5.489, 4.849], "face": "(110)", "cells_in_the_ending": 1, "outer_planes_before_relaxing": "SiN, O at 0.6 Å, N at 1.2 Å, Si₂ at 1.6 Å", "on_the_relaxed_bare_face": "each element's outermost atom lies at a depth of 0.0 Å for N, 0.4 Å for Si and 0.5 Å for O", "note": "The lattice lengths are the unstrained crystal's, and the bare levels the strained film's.", "hse06_gap_eV": 6.65, "r2scan_rvv10_gap_without_spin_orbit_coupling_eV": 5.54, "spin_orbit_coupling_included": false, "bare_ionisation_energy_eV": 7.69, "bare_electron_affinity_eV": 1.04}, "fit": "2 cells of Si₂N₂O(110) on 3 of ScAlN₂(010), with [001] along [001], in 49.2 Å² and 176 atoms; the film is strained by +1.8% and −4.5% in the plane and +1.3% along its normal", "values": {"valence_offset_eV": -0.35, "conduction_offset_eV": 2.09, "work_of_separation_J_per_m2": 3.48, "shortest_distance_across_A": 1.78, "interface_dipole_eV": 2.83, "alignment": "straddling (type I), with the lower conduction edge in ScAlN₂ and the higher valence edge in ScAlN₂"}, "standard_errors": {}, "definitions": {"valence_offset_eV": "The film's valence edge less the substrate's.", "conduction_offset_eV": "The film's conduction edge less the substrate's.", "work_of_separation_J_per_m2": "The energy to part the interface into two relaxed slabs, with the film still strained.", "shortest_distance_across_A": "The shortest distance between an atom of the substrate and one of the film.", "interface_dipole_eV": "How far joining raises the film's levels against the substrate's, from where a common vacuum level puts them."}, "search": ["the learned potential PET-MAD, with D3's dispersion, relaxed 32 placings, and has a work of separation of 3.54 J/m² for this one", "ScAlN₂ ends, before relaxing and in one cell of its face, in ScN, AlN at 1.0 Å, AlN at 2.8 Å", "Si₂N₂O ends, before relaxing and in one cell of its face, in SiN, O at 0.6 Å, N at 1.2 Å, Si₂ at 1.6 Å", "ScAlN₂'s indices are on its ordered cell's axes, and its (010) is the (10-10) face of its parent wurtzite"], "other_endings": [], "bonding": "shortest distance across 1.78 Å (Si–N, the film's atom first); contacts within 1.17 times their covalent radii and 0.7 Å of both atoms' shortest: Si–N 4.1 per nm² at 1.78–1.79 Å, N–Sc 6.1 per nm² at 2.04–2.67 Å", "structure": {"cell_A": [[0.0, 4.934, 0.0], [-9.965, 0.0, 0.0], [0.0, 0.0, 53.76]], "symbols": "Sc N Al N N Al N Sc Sc N Al N N Al N Sc Sc N Al N N Al N Sc Sc N Al N N Al N Sc Sc N Al N N Al N Sc Sc N Al N N Al N Sc Sc N Al N N Al N Sc Sc N Al N N Al N Sc Sc N Al N N Al N Sc Sc N Al N N Al N Sc Sc N Al N N Al N Sc Sc N Al N N Al N Sc N Si O N Si Si N O Si N N Si O N Si Si N O Si N N Si O N Si Si N O Si N N Si O N Si Si N O Si N N Si O N Si Si N O Si N N Si O N Si Si N O Si N N Si O N Si Si N O Si N N Si O N Si Si N O Si N", "substrate_atoms": 96, "positions_from_the_learned_potential_A": [[-6.65, 4.9, 6.62], [-6.65, 2.86, 6.65], [-4.99, 2.43, 7.49], [-4.99, 0.51, 7.63], [-4.99, 2.97, 9.3], [-4.99, 4.84, 9.42], [-6.65, 0.31, 10.32], [-6.65, 2.47, 10.37], [-6.64, 0.0, 12.44], [-6.64, 2.77, 12.49], [-4.98, 2.38, 13.42], [-4.98, 0.5, 13.54], [-4.98, 2.96, 15.19], [-4.98, 4.84, 15.31], [-6.64, 0.31, 16.23], [-6.64, 2.47, 16.28], [-6.64, 0.0, 18.36], [-6.64, 2.77, 18.4], [-4.98, 2.38, 19.33], [-4.98, 0.5, 19.45], [-4.98, 2.96, 21.1], [-4.98, 4.84, 21.22], [-6.64, 0.31, 22.15], [-6.64, 2.47, 22.2], [-6.7, 0.0, 24.26], [-6.68, 2.78, 24.32], [-4.98, 2.37, 25.15], [-5.01, 0.49, 25.22], [-4.94, 2.96, 26.89], [-4.88, 4.84, 26.97], [-6.42, 0.31, 28.12], [-6.5, 2.48, 28.05], [-3.33, 4.9, 6.62], [-3.33, 2.86, 6.65], [-1.67, 2.43, 7.49], [-1.67, 0.51, 7.63], [-1.67, 2.97, 9.3], [-1.67, 4.84, 9.42], [-3.33, 0.31, 10.32], [-3.33, 2.47, 10.37], [-3.32, 0.0, 12.44], [-3.32, 2.77, 12.49], [-1.66, 2.38, 13.42], [-1.66, 0.5, 13.54], [-1.66, 2.96, 15.19], [-1.66, 4.84, 15.31], [-3.32, 0.31, 16.23], [-3.32, 2.47, 16.28], [-3.32, 0.0, 18.36], [-3.32, 2.77, 18.4], [-1.66, 2.38, 19.33], [-1.66, 0.5, 19.45], [-1.66, 2.96, 21.1], [-1.66, 4.84, 21.22], [-3.32, 0.31, 22.15], [-3.32, 2.47, 22.2], [-3.3, 4.93, 24.22], [-3.3, 2.77, 24.28], [-1.67, 2.38, 25.23], [-1.62, 0.5, 25.3], [-1.74, 2.97, 27.0], [-1.77, 4.85, 27.06], [-3.36, 0.45, 27.8], [-3.39, 2.42, 28.19], [-0.01, 4.9, 6.62], [-0.01, 2.86, 6.65], [-8.31, 2.43, 7.49], [-8.31, 0.51, 7.63], [-8.31, 2.97, 9.3], [-8.31, 4.84, 9.42], [-0.0, 0.31, 10.32], [-0.0, 2.47, 10.37], [0.0, 0.0, 12.44], [0.0, 2.77, 12.49], [-8.3, 2.38, 13.42], [-8.3, 0.5, 13.54], [-8.3, 2.96, 15.19], [-8.3, 4.84, 15.31], [0.0, 0.31, 16.23], [0.0, 2.47, 16.28], [0.0, 0.0, 18.36], [0.0, 2.77, 18.4], [-8.3, 2.38, 19.33], [-8.3, 0.5, 19.45], [-8.3, 2.96, 21.1], [-8.3, 4.84, 21.22], [0.0, 0.31, 22.15], [0.0, 2.47, 22.2], [-9.92, 0.01, 24.29], [-9.94, 2.78, 24.35], [-8.3, 2.4, 25.31], [-8.3, 0.52, 25.52], [-8.28, 2.99, 27.12], [-8.29, 4.85, 27.27], [-0.15, 0.31, 28.19], [-0.08, 2.48, 28.06], [-4.59, 0.67, 47.14], [-4.27, 2.19, 46.77], [-2.8, 2.81, 46.69], [-5.35, 3.18, 45.98], [-5.17, 4.89, 45.75], [-1.79, 2.4, 45.45], [-6.64, 0.71, 45.19], [-4.2, 0.15, 44.44], [-2.65, 4.86, 44.01], [-2.28, 3.16, 43.98], [-2.43, 0.7, 42.49], [-2.09, 2.39, 42.45], [-5.57, 2.66, 41.92], [-3.11, 3.18, 41.31], [-2.9, 4.86, 41.02], [-4.51, 2.4, 40.73], [-4.31, 0.72, 40.44], [-1.84, 0.19, 39.83], [-5.33, 4.86, 39.3], [-4.99, 3.17, 39.26], [-5.19, 0.7, 37.77], [-4.84, 2.4, 37.72], [-3.34, 2.66, 37.2], [-5.86, 3.18, 36.59], [-5.66, 4.86, 36.3], [-2.29, 2.4, 36.0], [-2.09, 0.72, 35.71], [-4.6, 0.19, 35.11], [-3.11, 4.87, 34.54], [-2.78, 3.17, 34.52], [-2.98, 0.71, 32.99], [-2.57, 2.41, 32.97], [-5.96, 2.55, 32.48], [-3.51, 3.2, 31.75], [-3.31, 4.9, 31.43], [-4.96, 2.41, 31.2], [-4.68, 0.76, 30.73], [-2.14, 0.31, 30.34], [-5.86, 4.84, 29.76], [-5.45, 3.18, 29.77], [-9.58, 0.67, 47.14], [-9.25, 2.19, 46.77], [-7.78, 2.81, 46.69], [-0.36, 3.18, 45.98], [-0.19, 4.89, 45.75], [-6.77, 2.4, 45.45], [-1.66, 0.71, 45.19], [-9.18, 0.15, 44.44], [-7.64, 4.86, 44.01], [-7.27, 3.16, 43.98], [-7.41, 0.7, 42.49], [-7.07, 2.39, 42.45], [-0.59, 2.66, 41.92], [-8.09, 3.18, 41.31], [-7.88, 4.86, 41.02], [-9.5, 2.4, 40.73], [-9.29, 0.72, 40.44], [-6.82, 0.19, 39.83], [-0.34, 4.86, 39.3], [-0.01, 3.17, 39.26], [-0.2, 0.7, 37.77], [-9.83, 2.4, 37.72], [-8.33, 2.66, 37.2], [-0.88, 3.18, 36.59], [-0.68, 4.86, 36.3], [-7.27, 2.4, 36.0], [-7.07, 0.72, 35.71], [-9.58, 0.19, 35.11], [-8.08, 4.85, 34.6], [-7.69, 3.17, 34.53], [-7.87, 0.71, 33.11], [-7.48, 2.38, 33.02], [-1.01, 2.59, 32.61], [-8.51, 3.17, 31.91], [-8.33, 4.85, 31.67], [-9.95, 2.38, 31.37], [-9.69, 0.71, 31.06], [-7.22, 0.24, 30.57], [-0.63, 4.82, 29.85], [-0.48, 3.14, 29.96]], "relaxed_positions_A": [[-6.65, 4.9, 6.62], [-6.65, 2.86, 6.65], [-4.99, 2.43, 7.49], [-4.99, 0.51, 7.63], [-4.99, 2.97, 9.3], [-4.99, 4.84, 9.42], [-6.65, 0.31, 10.32], [-6.65, 2.47, 10.37], [-6.64, 0.0, 12.44], [-6.64, 2.77, 12.49], [-4.98, 2.38, 13.42], [-4.98, 0.5, 13.54], [-4.98, 2.96, 15.19], [-4.98, 4.84, 15.31], [-6.64, 0.31, 16.23], [-6.64, 2.47, 16.28], [-6.64, 0.0, 18.36], [-6.64, 2.77, 18.4], [-4.98, 2.38, 19.33], [-4.98, 0.5, 19.45], [-4.98, 2.96, 21.1], [-4.98, 4.84, 21.22], [-6.64, 0.31, 22.15], [-6.64, 2.47, 22.2], [-6.71, 0.0, 24.27], [-6.69, 2.78, 24.31], [-4.99, 2.36, 25.17], [-5.02, 0.48, 25.22], [-4.96, 2.94, 26.91], [-4.9, 4.82, 26.98], [-6.43, 0.31, 28.12], [-6.52, 2.48, 28.08], [-3.33, 4.9, 6.62], [-3.33, 2.86, 6.65], [-1.67, 2.43, 7.49], [-1.67, 0.51, 7.63], [-1.67, 2.97, 9.3], [-1.67, 4.84, 9.42], [-3.33, 0.31, 10.32], [-3.33, 2.47, 10.37], [-3.32, 0.0, 12.44], [-3.32, 2.77, 12.49], [-1.66, 2.38, 13.42], [-1.66, 0.5, 13.54], [-1.66, 2.96, 15.19], [-1.66, 4.84, 15.31], [-3.32, 0.31, 16.23], [-3.32, 2.47, 16.28], [-3.32, 0.0, 18.36], [-3.32, 2.77, 18.4], [-1.66, 2.38, 19.33], [-1.66, 0.5, 19.45], [-1.66, 2.96, 21.1], [-1.66, 4.84, 21.22], [-3.32, 0.31, 22.15], [-3.32, 2.47, 22.2], [-3.31, 4.93, 24.23], [-3.32, 2.77, 24.28], [-1.68, 2.37, 25.24], [-1.63, 0.49, 25.31], [-1.75, 2.96, 27.01], [-1.79, 4.84, 27.07], [-3.37, 0.44, 27.8], [-3.41, 2.41, 28.21], [-0.01, 4.9, 6.62], [-0.01, 2.86, 6.65], [-8.31, 2.43, 7.49], [-8.31, 0.51, 7.63], [-8.31, 2.97, 9.3], [-8.31, 4.84, 9.42], [-0.0, 0.31, 10.32], [-0.0, 2.47, 10.37], [0.0, 0.0, 12.44], [0.0, 2.77, 12.49], [-8.3, 2.38, 13.42], [-8.3, 0.5, 13.54], [-8.3, 2.96, 15.19], [-8.3, 4.84, 15.31], [0.0, 0.31, 16.23], [0.0, 2.47, 16.28], [0.0, 0.0, 18.36], [0.0, 2.77, 18.4], [-8.3, 2.38, 19.33], [-8.3, 0.5, 19.45], [-8.3, 2.96, 21.1], [-8.3, 4.84, 21.22], [0.0, 0.31, 22.15], [0.0, 2.47, 22.2], [-9.93, 0.01, 24.29], [-9.95, 2.78, 24.35], [-8.31, 2.39, 25.32], [-8.31, 0.51, 25.52], [-8.28, 2.98, 27.13], [-8.3, 4.84, 27.28], [-0.16, 0.3, 28.19], [-0.09, 2.47, 28.07], [-4.58, 0.68, 47.14], [-4.26, 2.2, 46.78], [-2.79, 2.82, 46.7], [-5.34, 3.19, 45.99], [-5.16, 4.9, 45.76], [-1.78, 2.41, 45.46], [-6.63, 0.72, 45.19], [-4.18, 0.16, 44.45], [-2.64, 4.87, 44.02], [-2.27, 3.17, 43.99], [-2.41, 0.71, 42.5], [-2.08, 2.4, 42.46], [-5.56, 2.67, 41.93], [-3.09, 3.19, 41.32], [-2.89, 4.87, 41.03], [-4.5, 2.41, 40.74], [-4.3, 0.73, 40.45], [-1.83, 0.2, 39.84], [-5.32, 4.88, 39.31], [-4.98, 3.18, 39.26], [-5.17, 0.71, 37.77], [-4.83, 2.41, 37.73], [-3.33, 2.67, 37.2], [-5.85, 3.19, 36.59], [-5.65, 4.87, 36.3], [-2.28, 2.41, 36.01], [-2.07, 0.73, 35.72], [-4.59, 0.2, 35.12], [-3.1, 4.88, 34.55], [-2.77, 3.18, 34.52], [-2.96, 0.72, 32.99], [-2.55, 2.41, 32.98], [-5.94, 2.56, 32.49], [-3.48, 3.2, 31.74], [-3.29, 4.91, 31.44], [-4.94, 2.42, 31.21], [-4.67, 0.76, 30.74], [-2.14, 0.32, 30.32], [-5.85, 4.84, 29.77], [-5.43, 3.19, 29.77], [-9.57, 0.68, 47.14], [-9.24, 2.2, 46.78], [-7.77, 2.82, 46.7], [-0.35, 3.19, 45.99], [-0.18, 4.9, 45.76], [-6.76, 2.41, 45.46], [-1.65, 0.72, 45.19], [-9.17, 0.16, 44.45], [-7.62, 4.87, 44.02], [-7.25, 3.17, 43.99], [-7.4, 0.71, 42.5], [-7.06, 2.4, 42.46], [-0.57, 2.67, 41.93], [-8.08, 3.19, 41.32], [-7.87, 4.87, 41.03], [-9.49, 2.41, 40.74], [-9.28, 0.73, 40.45], [-6.81, 0.2, 39.84], [-0.33, 4.88, 39.31], [0.0, 3.18, 39.26], [-0.19, 0.71, 37.77], [-9.81, 2.41, 37.73], [-8.31, 2.67, 37.2], [-0.87, 3.19, 36.59], [-0.67, 4.87, 36.3], [-7.26, 2.41, 36.01], [-7.06, 0.73, 35.72], [-9.57, 0.2, 35.12], [-8.07, 4.87, 34.61], [-7.69, 3.18, 34.54], [-7.85, 0.71, 33.11], [-7.46, 2.38, 33.02], [-0.98, 2.59, 32.62], [-8.48, 3.17, 31.89], [-8.31, 4.86, 31.67], [-9.93, 2.38, 31.38], [-9.68, 0.71, 31.06], [-7.22, 0.26, 30.55], [-0.62, 4.82, 29.86], [-0.48, 3.14, 29.96]], "largest_force_eV_per_A": 0.049}, "run_times": ["structure search with the learned potential PET-MAD and D3 (176 atoms): 663 s on 16 vCPUs (AMD EPYC).", "r²SCAN+rVV10 potentials and edges of a bulk crystal in our DFT code, 2 runs (8 to 10 atoms): 4 to 12 s each on 16 vCPUs (AMD EPYC).", "HSE06 band edges of a bulk crystal in our DFT code, 2 runs (8 to 10 atoms): 5 to 7 s each on 16 vCPUs (AMD EPYC).", "r²SCAN+rVV10 relaxation of a slab in our DFT code, 3 runs (80 to 176 atoms): 63 to 766 s each on 16 vCPUs (AMD EPYC, Intel Xeon).", "r²SCAN+rVV10 single point of a slab in our DFT code, 3 runs (80 to 176 atoms): 25 to 84 s each on 16 vCPUs (AMD EPYC, Intel Xeon)."]}